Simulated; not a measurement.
{"property": "local vibrational modes of a defect", "host": "zinc-blende GaP", "formula": "GaP", "defect": "an interstitial P", "symbol": "P_i", "charge": "0", "space_group_of_the_host": "F-43m", "series": ["Local modes of an interstitial atom in zinc-blende GaP", "Local modes of P_i in zinc-blende GaP, by charge", "Local modes of P_i(0) across hosts"], "method": "Every value is calculated by DFT, and not measured, in the plane-wave PAW program VASP 6.6.1, and is in the meta-GGA r²SCAN unless it's under another method's name. The cell has 64 sites, on the lattice of r²SCAN in our DFT code, with a shifted 2×2×2 k-mesh, a cutoff of 500 eV and the PAW files Ga_d_GW and P_GW. Each run began with a rough one in PBEsol. The form and spin that it starts from were the lowest at this charge in HSE06, in a search of many sites, shapes and spins in our DFT code, in which this charge is stable for some Fermi levels. That leaves out states whose carrier spreads into the host's bands. Such a search misses a lower form in about 4% of cases. r²SCAN relaxed that start, and moved the light atom (P#1) by ±0.02 Å along three axes. The other force constants began as the perfect supercell's in r²SCAN, with guessed springs for new bonds. Those that a local mode needs were then calculated, by further moves along it, until at least 95% of it lay along calculated moves. That analysis is by our own code. To compare methods, r²SCAN, the screened hybrid HSE06 and the GGAs PBEsol and RPBE were each set to relax the defect in a cell of 64 sites with one k-point, and to move it there along the highest of those modes, up to three (only the highest of a degenerate set), allowing for a small change in their shape. All keep that one lattice. Each method's own would change its values. There is no dispersion term, spin–orbit coupling, temperature or zero-point expansion of the lattice.", "lab_check": "For modes of heavier atoms, r²SCAN passed a check against 45 measured lines in semiconductors, with none in an oxide. It found no mode for one. Its harmonic values of the rest were 2.0% off on average and 9% at worst, and its changes between defects in one host were 8% off, with the right sign in 269 of the 270 that were over 3%. HSE06 was about 2% off, and PBEsol and RPBE 3 to 4% too low. Over both H and heavier atoms, 45 isotope shifts were 4.6% off. Most of the measured lines were read in abstracts, reviews and tables, and no mode in a gap of the host's bands was among them.", "known_error": "No larger cell was tried in this host. In silicon, a cell of this size with this k-mesh mostly gave wavenumbers up to 3% lower than one of 216 sites, and another structure for H beside Pt or Ag. Harder PAW files at 950 eV changed 115 defects' modes by 0.5% on average and 7% at most. Moving every atom changed three defects' by at most 0.2%. A mode near a band's edge can count as local in one cell and not in another, and one can be missed if it's weakly localised, above all in a gap, or if it lies mostly on a displaced neighbour. Under 1,000 cm⁻¹ HSE06's values, which come from its forces, are now and then rough. ", "definitions": "A local mode here lies outside the perfect crystal's phonon bands (over 1% above their top, or in a gap and 2.5% clear of them), and has at least 30% of its kinetic energy on the light atoms and their neighbours. The defect's other atoms may have modes of their own, which are given apart, and only where they were calculated and lie over 2% above the bands. The point group is that of the atoms within about 3 Å of the defect, to 0.05 Å. Modes that it makes degenerate are given as one, at their mean, since the cell's shape and its k-points can split them, and can lower the point group too. Wavenumbers are harmonic unless they're called anharmonic, and are for each element's commonest isotope. Whether a mode shows in infrared absorption or Raman scattering isn't calculated. A light atom's force constants and own wavenumbers are with every other atom held, along its three principal axes, and aren't lines of a spectrum. Its quartiles are those of the wavenumbers among which its kinetic energy along that axis is shared once all atoms move. Inside the host's bands these are rough, since they rest mostly on the perfect crystal's force constants, and are no sharp lines. A small v is a vacancy.", "notes": ["In the search this charge was stable over less than 0.15 eV of Fermi levels in HSE06, so it may not occur in equilibrium.", "PBEsol has no value for a mode that may mix strongly with others in that method, or that it found unstable.", "RPBE has no value for a mode that may mix strongly with others in that method, or that it found unstable."], "structure_in_r²SCAN": {"shape": "One P lies between the sites, with 1 P at 2.10 Å and 1 Ga at 2.22 Å. Of the host's other atoms, these have drawn apart: Ga–P from 2.36 to 3.67 Å.", "point_group": "Cs", "atoms_Å": {"P#1": "0.000 0.000 0.000", "P#2": "-1.484 -0.034 1.482", "Ga#3": "0.670 2.011 -0.671", "Ga#4": "0.418 -1.143 2.469", "Ga#5": "-2.471 -1.144 -0.419", "P#6": "1.953 0.447 -1.954"}, "largest_force_left_eV/Å": 0.009}, "electrons_in_r²SCAN": {"net_spin_μB": 1, "moments_in_the_atoms'_spheres_μB": {"P#1": 0.29, "P#2": 0.08}, "least_gap_within_one_spin_at_the_k_point_eV": 0.97, "energies_of_other_net_spins_above_it_unrelaxed_with_64_sites_and_one_k_point_eV": {"3 μB": 1.93}}, "top_of_the_host's_phonon_bands_in_r²SCAN": "398 cm⁻¹, from the force constants of a perfect cell of 216 sites. Those lack the long-range field of the longest longitudinal optical waves, which may lie higher, or in a gap. Without that field a gap among the optical bands can also close, and a mode in it then isn't listed.", "local_modes": [{"r²SCAN_wavenumber_cm⁻¹": 565, "degeneracy": 1, "lies": "42% above the host's phonon bands", "motion": "It mainly stretches P#2–P#1.", "shares_of_its_kinetic_energy": {"P#1": 0.51, "P#2": 0.45, "Ga#3": 0.02}, "moves_for_a_longest_of_1": {"P#1": "0.67 0.32 -0.67", "P#2": "-0.65 0.24 0.65", "Ga#3": "-0.02 -0.14 0.02", "P#6": "-0.04 0.03 0.04"}, "changes_of_bonds_with_those_moves": {"P#1–P#2": 1.87, "P#1–Ga#3": -0.83}, "direction_of_P#1's_move": "17° from a ⟨111⟩ direction", "by_method_with_64_sites_and_one_k_point_cm⁻¹": {"r²SCAN": 556, "HSE06": 558, "PBEsol": 510, "RPBE": 521}, "methods'_range_as_%_of_their_mean": 9.0}, {"r²SCAN_wavenumber_cm⁻¹": 414, "degeneracy": 1, "lies": "4% above the host's phonon bands, but so near them that the longest longitudinal optical waves, which the cell lacks, may reach it", "shares_of_its_kinetic_energy": {"P#6": 0.24, "P#1": 0.17, "P#2": 0.12, "Ga#3": 0.09}, "moves_for_a_longest_of_1": {"P#1": "-0.05 -0.85 0.05", "P#2": "-0.19 0.64 0.20", "Ga#3": "0.07 0.39 -0.08", "Ga#4": "0.09 -0.01 -0.02", "Ga#5": "0.03 -0.01 -0.10", "P#6": "-0.49 -0.72 0.49"}, "changes_of_bonds_with_those_moves": {"P#1–P#2": 0.18, "P#1–Ga#3": 1.2}, "note": "In a cell of 64 sites with one k-point it changed its shape, or by over 6%, so its value is less sure, and the methods aren't compared on it."}, {"r²SCAN_wavenumber_cm⁻¹": 299, "degeneracy": 1, "lies": "in the gap between the host's phonon bands, from 255 to 329 cm⁻¹", "motion": "It's mostly a motion of other atoms, with under a tenth of its kinetic energy on P#1.", "shares_of_its_kinetic_energy": {"P#2": 0.67, "Ga#5": 0.1, "Ga#4": 0.1, "P#1": 0.03}, "moves_for_a_longest_of_1": {"P#1": "0.16 -0.02 0.14", "P#2": "0.71 -0.02 0.71", "Ga#4": "-0.15 0.13 -0.17", "Ga#5": "-0.17 -0.13 -0.15"}, "by_method_with_64_sites_and_one_k_point_cm⁻¹": {"r²SCAN": 302, "HSE06": 306, "RPBE": 289}, "methods'_range_as_%_of_their_mean": 5.6}], "modes_above_the_bands_on_the_defect's_other_atoms": [{"r²SCAN_wavenumber_cm⁻¹": 421, "atom_with_the_largest_share": "P (49%), 2.8 Å from the nearest light atom, with Ga at 2.29 Å, Ga at 2.37 Å, Ga at 2.37 Å, Ga at 2.40 Å and P at 2.80 Å"}], "light_atoms_in_r²SCAN": [{"atom": "P#1", "neighbours_Å": {"P#2": 2.097, "Ga#3": 2.223}, "angle_between_them_°": 116, "principal_axes": [{"axis": "-0.62 -0.49 0.62", "force_constant_eV/Å²": 21.7, "own_wavenumber_cm⁻¹": 436, "quartiles_cm⁻¹": [170, 420, 570]}, {"axis": "-0.34 0.87 0.34", "force_constant_eV/Å²": 10.4, "own_wavenumber_cm⁻¹": 302, "quartiles_cm⁻¹": [160, 320, 390]}, {"axis": "-0.71 0.00 -0.71", "force_constant_eV/Å²": 1.84, "own_wavenumber_cm⁻¹": 127, "quartiles_cm⁻¹": [80, 120, 120]}]}], "bonds_by_method_with_64_sites_and_one_k_point_Å": {"P#1–P#2": {"r²SCAN": 2.107, "HSE06": 2.11, "PBEsol": 2.148, "RPBE": 2.145}}, "host_crystal": {"primitive_cell_Å": ["2.7260 -2.7260 0.0000", "-2.7260 0.0000 -2.7260", "2.7260 2.7260 0.0000"], "supercell_matrices": {"64 sites": [[-2, -4, -2], [-2, 0, 2], [-2, 0, -2]]}}, "run_times": ["r²SCAN relaxation, force constants and local modes, in VASP, in the small cell, on a 2×2×2 k-mesh (65 atoms): 10,346 s on 32 vCPUs (AMD EPYC).", "r²SCAN relaxation and displacements, in VASP, in the small cell (65 atoms): 1,319 s on 16 vCPUs (AMD EPYC).", "HSE06 relaxation and displacements, in VASP, in the small cell (65 atoms): 5,528 s on 32 vCPUs (Intel Xeon).", "PBEsol relaxation and displacements, in VASP, in the small cell (65 atoms): 1,202 s on 16 vCPUs (Intel Xeon).", "RPBE relaxation and displacements, in VASP, in the small cell (65 atoms): 1,171 s on 16 vCPUs (AMD EPYC).", "r²SCAN single point at another spin, in VASP, in the small cell (65 atoms): 203 s on 16 vCPUs (AMD EPYC)."]}